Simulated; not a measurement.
{"property": "wetting of a surface by a metal: the energies of its first pseudomorphic layers", "metal": "Ru", "substrate": "Ir(100)", "series": ["Whole layers on Ir(100), by the metal", "Whole layers of Ru, by the substrate"], "slab": "The slab was cut from the bulk crystal, and its lowest 2 atoms are held. Its cell has 9 atoms.", "method": "Plane-wave PAW DFT, with a dipole correction, a 18×18 k-mesh shifted off Γ and 0.15 eV of Gaussian smearing, from which the energies are extrapolated to none. r²SCAN+rVV10 (cutoff 570 eV) chose the structures. PBEsol (420 eV), rev-vdW-DF2 (420 eV) and RPBE (420 eV) relaxed those again wherever they give a value, with no wider search. Each of these has its own lattice constant. In the DFT code each final energy had a search for lower electronic states with collinear spins, which doesn't try every magnetic order. There is no spin–orbit, zero-point or thermal term, and no vibrations were calculated. The free atom is in each method's lowest state, which needn't be the real atom's.", "search": "Each layer has one atom in the face's smallest cell. It was relaxed from each deep hollow of the best stack so far. Each method then relaxed the best again from a shifted start with no symmetry, while the other places may be saddles. The buried layer began as the first, with its atom and the substrate's top one swapped. The face's smallest cell allows nothing with a longer period, such as a slightly denser or looser layer, a dislocation, a ripple, or an alloy or antiferromagnetic order within a layer, any of which could lie lower. The clean face is unreconstructed too, which favours wetting where the real one reconstructs.", "definitions": "A layer's energy is the best stack's with it less the best without it, for each atom, over the unstrained bulk metal. If the first is negative, a whole layer is lower than large islands on this bare surface, so the metal wets it in equilibrium. If it's positive, this pseudomorphic layer alone doesn't wet.", "known_errors": "This method missed our own mark against measurements. In r²SCAN+rVV10 the first layer's sign gave the observed growth in 29 of 35 pairs, and wrongly said 'wets' in 1 and 'does not wet' in 5, while guessing that metals alone are wetted gets 29. Most of the latter misses are cobalt's. Real growth needn't be in equilibrium, and no nitride or carbide was among those pairs. On twelve of their own faces, metals' layers, which should be zero, were within 0.04 eV of it (about 1% of their cohesive energies). The smallest cell can hold a layer that isn't stable. Growing a stack layer by layer can miss a lower one. ", "layers'_energies_over_the_bulk_metal_eV": {"layer 1": {"r²SCAN+rVV10": 0.16, "PBEsol": 0.18, "rev-vdW-DF2": 0.19, "RPBE": 0.17}, "layer 2": {"r²SCAN+rVV10": 0.03, "PBEsol": 0.03, "rev-vdW-DF2": 0.02, "RPBE": 0.02}, "layer 3": {"r²SCAN+rVV10": 0.14, "PBEsol": 0.14, "rev-vdW-DF2": 0.14, "RPBE": 0.13}}, "agreement_on_the_sign": {"layer 1": "all 4 methods agree", "layer 2": "too close to tell, as a value is within 0.04 eV of zero", "layer 3": "all 4 methods agree"}, "first_layer's_change_of_the_surface_energy_J_per_m2": {"r²SCAN+rVV10": 0.36, "PBEsol": 0.4, "rev-vdW-DF2": 0.4, "RPBE": 0.36}, "first_layer's_binding_against_free_atoms_eV": {"r²SCAN+rVV10": 6.51, "PBEsol": 7.59, "rev-vdW-DF2": 6.97, "RPBE": 5.81}, "first_layer_buried_under_the_substrate's_top_layer_over_lying_on_it_eV": {"r²SCAN+rVV10": -0.31, "PBEsol": -0.33, "rev-vdW-DF2": -0.33, "RPBE": -0.32}, "free_atom's_unpaired_electrons": {"r²SCAN+rVV10": 4.0, "PBEsol": 4.0, "rev-vdW-DF2": 4.0, "RPBE": 4.0}, "bulk_metal_cohesive_energy_eV": {"r²SCAN+rVV10": 6.67, "PBEsol": 7.77, "rev-vdW-DF2": 7.16, "RPBE": 5.98}, "in_r²SCAN+rVV10": {"surface_cell_ang": [[2.711, 0.0], [0.0, 2.711]], "bulk_metal": "hcp, with a = 2.697 Å and c = 4.253 Å", "principal_strains_of_the_layers_percent": {"against fcc (100) at the same volume per atom": [1.7, 1.7]}, "clean_slab": {"work_function_eV": 5.73}, "with 1 layer": {"neighbours_beneath_from_the_first_layer_up": ["4 Ir at 2.61 Å, and straight above Ir at a depth of 3.74 Å"], "bader_charges_from_the_first_layer_up_e": [0.1], "Hirshfeld_moments_from_the_first_layer_up_muB": [0.49], "top_layer's_d_band_centre_within_-10_to_8_eV_of_the_Fermi_level_eV": -1.49, "work_function_eV": 5.11, "atoms_ang": ["Ir 0.000 0.000 2.000", "Ir 1.356 1.356 3.917", "Ir 0.000 0.000 5.827", "Ir 1.356 1.356 7.756", "Ir 0.000 0.000 9.669", "Ir 1.356 1.356 11.584", "Ir 0.000 0.000 13.501", "Ir 1.356 1.356 15.405", "Ir 0.000 0.000 17.378", "Ru 1.356 1.356 19.146"]}, "with 2 layers": {"neighbours_beneath_from_the_first_layer_up": ["4 Ir at 2.74 Å, and straight above Ir at a depth of 3.86 Å", "4 Ru at 2.57 Å, and straight above Ir at a depth of 3.67 Å"], "bader_charges_from_the_first_layer_up_e": [0.2, -0.05], "Hirshfeld_moments_from_the_first_layer_up_muB": [0.0, 0.0], "top_layer's_d_band_centre_within_-10_to_8_eV_of_the_Fermi_level_eV": -1.44, "work_function_eV": 4.97, "atoms_ang": ["Ir 0.000 0.000 2.000", "Ir 1.356 1.356 3.917", "Ir 0.000 0.000 5.829", "Ir 1.356 1.356 7.759", "Ir 0.000 0.000 9.670", "Ir 1.356 1.356 11.584", "Ir 0.000 0.000 13.506", "Ir 1.356 1.356 15.418", "Ir 0.000 0.000 17.326", "Ru 1.356 1.356 19.278", "Ru 2.711 2.711 20.995"]}, "with 3 layers": {"neighbours_beneath_from_the_first_layer_up": ["4 Ir at 2.66 Å, and straight above Ir at a depth of 3.79 Å", "4 Ru at 2.73 Å, and straight above Ir at a depth of 3.79 Å", "4 Ru at 2.58 Å, and straight above Ru at a depth of 3.67 Å"], "bader_charges_from_the_first_layer_up_e": [0.13, 0.05, -0.04], "Hirshfeld_moments_from_the_first_layer_up_muB": [0.0, 0.15, 0.71], "top_layer's_d_band_centre_within_-10_to_8_eV_of_the_Fermi_level_eV": -1.46, "work_function_eV": 4.87, "atoms_ang": ["Ir 0.000 0.000 2.000", "Ir 1.356 1.356 3.917", "Ir 0.000 0.000 5.828", "Ir 1.355 1.355 7.758", "Ir -0.001 -0.001 9.670", "Ir 1.355 1.355 11.584", "Ir -0.001 -0.001 13.505", "Ir 1.354 1.354 15.413", "Ir -0.001 -0.001 17.358", "Ru 1.354 1.354 19.202", "Ru 2.709 2.709 21.150", "Ru 4.065 4.065 22.870"]}, "with the buried layer": {"top_atoms_ang": ["Ir 0.000 0.000 13.500", "Ir 1.356 1.356 15.434", "Ru 0.000 0.000 17.344", "Ir 1.356 1.356 19.109"]}}, "run_times": ["r²SCAN+rVV10 relaxation of a bulk metal in the DFT code, 2 runs (1 to 2 atoms): 12 to 21 s each on 8 vCPUs (AMD EPYC).", "r²SCAN+rVV10 relaxation of a clean slab (9 atoms): 123 s on 16 vCPUs (AMD EPYC).", "r²SCAN+rVV10 relaxation of whole layers, with the search for lower states, in the DFT code, 4 runs (10 to 12 atoms): 165 to 932 s each on 8 vCPUs (AMD EPYC).", "r²SCAN+rVV10 relaxation of whole layers from a shifted start, with no symmetry, in the DFT code, 8 runs (10 to 12 atoms): 82 to 499 s each on 8 vCPUs (AMD EPYC).", "PBEsol relaxation of a bulk metal in the DFT code, 2 runs (1 to 2 atoms): 8 s each on 8 vCPUs (AMD EPYC).", "PBEsol relaxation of a clean slab (9 atoms): 9 s on 16 vCPUs (AMD EPYC).", "PBEsol relaxation of whole layers, with the search for lower states, in the DFT code, 4 runs (10 to 12 atoms): 72 to 86 s each on 8 vCPUs (AMD EPYC).", "PBEsol relaxation of whole layers from a shifted start, with no symmetry, in the DFT code, 4 runs (10 to 12 atoms): 50 to 68 s each on 8 vCPUs (AMD EPYC).", "rev-vdW-DF2 relaxation of a bulk metal in the DFT code, 2 runs (1 to 2 atoms): 7 to 9 s each on 8 vCPUs (AMD EPYC).", "rev-vdW-DF2 relaxation of a clean slab (9 atoms): 11 s on 16 vCPUs (AMD EPYC).", "rev-vdW-DF2 relaxation of whole layers, with the search for lower states, in the DFT code, 4 runs (10 to 12 atoms): 54 to 100 s each on 8 vCPUs (AMD EPYC).", "rev-vdW-DF2 relaxation of whole layers from a shifted start, with no symmetry, in the DFT code, 4 runs (10 to 12 atoms): 42 to 62 s each on 8 vCPUs (AMD EPYC).", "RPBE relaxation of a bulk metal in the DFT code, 2 runs (1 to 2 atoms): 8 to 9 s each on 8 vCPUs (AMD EPYC).", "RPBE relaxation of a clean slab (9 atoms): 9 s on 16 vCPUs (AMD EPYC).", "RPBE relaxation of whole layers, with the search for lower states, in the DFT code, 4 runs (10 to 12 atoms): 78 to 122 s each on 8 vCPUs (AMD EPYC).", "RPBE relaxation of whole layers from a shifted start, with no symmetry, in the DFT code, 4 runs (10 to 12 atoms): 40 to 61 s each on 8 vCPUs (AMD EPYC).", "r²SCAN+rVV10 single point of a clean slab, with the search for lower states, in the DFT code (9 atoms): 98 s on 16 vCPUs (AMD EPYC).", "r²SCAN+rVV10 states of a free atom in the DFT code (1 atoms): 60 s on 8 vCPUs (AMD EPYC).", "PBEsol single point of a clean slab, with the search for lower states, in the DFT code (9 atoms): 37 s on 16 vCPUs (AMD EPYC).", "PBEsol states of a free atom in the DFT code (1 atoms): 14 s on 8 vCPUs (AMD EPYC).", "rev-vdW-DF2 single point of a clean slab, with the search for lower states, in the DFT code (9 atoms): 44 s on 16 vCPUs (AMD EPYC).", "rev-vdW-DF2 states of a free atom in the DFT code (1 atoms): 24 s on 8 vCPUs (AMD EPYC).", "RPBE single point of a clean slab, with the search for lower states, in the DFT code (9 atoms): 42 s on 16 vCPUs (AMD EPYC).", "RPBE states of a free atom in the DFT code (1 atoms): 16 s on 8 vCPUs (AMD EPYC)."]}